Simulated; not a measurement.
{"property": "how strain changes a point defect's energies", "host": "quartz-type GeO2", "formula": "GeO2", "defect": "F on a site of O paired with Y on a site of Ge", "symbol": "F_O–Y_Ge", "method": "Plane-wave PAW DFT, in a supercell of 126 sites with one k-point away from Γ, Gaussian smearing of 0.01 eV and no symmetry, at 0 K and without vibrations, dispersion or spin–orbit coupling. Each charge starts from its own lowest site, structure and spin, which a search of many sites, rebonded shapes and random moves had found in r²SCAN and HSE06, without strain and with an older build. HSE06 relaxed the atoms to 0.005 eV/Å without strain, and to 0.01 at each strain of the series. DD-r²SCAN and r²SCAN each moved the atoms again, without strain. Each method has its own lattice and elastic constants, and its cutoff's middle is 510 eV in HSE06, 570 eV in DD-r²SCAN and 570 eV in r²SCAN. DD-r²SCAN is a dielectric-dependent global hybrid on r²SCAN, whose 33.9% of exact exchange is the inverse of r²SCAN's optical permittivity. Each relaxed cell was searched for lower electronic states, with an open shell's net spin held. A strained one starts from the unstrained structure and magnetic order, so another form may come lower under strain. Dipoles come from the stress less the perfect supercell's, averaged over the defect's own symmetry. Charged formation energies have Kumagai and Oba's correction, with r²SCAN's static permittivity and its slope in the strain. Their dipoles take the band edge's own slope, in place of the program's estimated offset.", "known_error": "Against measurements, and as a share of their mean size, HSE06 missed the volumes of 12 dopants in Si, Ge, GaAs and diamond by 20% on average, the pressure shifts of 16 levels in Si, Ge, GaAs and InP by 19%, and the traceless dipoles of 6 defects in Si and diamond by 26%, with every clear sign right. Most of those levels' shifts are largely the band's own. No other host was checked, and so no oxide or nitride.", "definitions": "Strain and stress are positive in tension. The conventional cell's a lies along x and its b in the plane of x and y, and tensors are listed as xx, yy, zz, yz, xz and xy. The elastic dipole is minus the formation energy's slope in the strain, with the atoms' chemical potentials fixed. The relaxation volume is that energy's slope in the pressure, where 1 Å³ is 6.24 meV/GPa. It's the crystal's change of volume at a fixed number of sites. An atom's listed neighbours are only its nearest, and may leave out bonds that are over about a tenth longer. A charged defect's values depend on where its electrons go, and have the Fermi level tied to the valence band's top unless they name the conduction band. Where a strain splits either edge, dipoles and slopes take its mean, while the series takes the highest valence state and the lowest conduction one. Under biaxial strain the crystal is a film on the named plane with a free face, and under uniaxial stress a bar along the named direction with free sides, both by linear elasticity. Slopes are for the printed orientation under each equivalent plane or direction. The series takes at each sign the one that lowers the energy most, as if the defect could turn. Each charge is oriented and turned by itself, so the difference of two charges' printed slopes needn't be a level's. The values hold only for the printed form and its copies under the host's symmetry. Any form on an unlike site or along an unlike bond wasn't strained, though it can lie close in energy and have slopes of the other sign.", "notes": ["By the search it can also take the charge +2, at which it wasn't strained.", "All the methods share a supercell and k-point that needn't have the host's symmetry. Where an unpaired electron has nearly equal orbitals to choose from, that can pick one or turn the dipole."], "host_crystal": {"space_group": "P3_121", "a_b_c_Å": {"HSE06": [5.066, 5.066, 5.698], "DD-r²SCAN": [4.996, 4.996, 5.633], "r²SCAN": [4.987, 4.987, 5.675]}, "volume_per_atom_Å3": {"HSE06": 14.07, "DD-r²SCAN": 13.53, "r²SCAN": 13.58}, "bulk_modulus_GPa": {"HSE06": 37, "DD-r²SCAN": 39, "r²SCAN": 40}, "elastic_constants_in_HSE06_GPa": {"C11": 62, "C12": 19, "C13": 22, "C14": -3, "C24": 3, "C33": 99, "C44": 37, "C56": -3, "C66": 22}, "band_gap_eV": {"HSE06": 5.51, "DD-r²SCAN": 7.84, "r²SCAN": 4.22}, "gap_under_pressure_meV_per_GPa": {"HSE06": 56.0, "DD-r²SCAN": 51.3, "r²SCAN": 41.7}, "dipole_to_add_per_unit_charge_for_the_conduction_band_in_HSE06_eV": [2.2, 2.2, 1.5, 0.0, 0.0, 0.0]}, "states": [{"charge": 1, "net_spin_μB": 1, "structure_in_HSE06": {"point_group_within_0.04_Å": "1", "in_words": "One F has 1 Ge at 1.81 Å and 1 Y at 2.20 Å, and lies 0.67 Å from a site of O, which in the perfect crystal has 2 neighbours at a mean 1.74 Å. One Y lies between the sites, with 2 O at 2.00 to 2.05 Å, 1 F at 2.20 Å, 1 O at 2.43 Å and 2 O at 2.70 to 2.79 Å. A site of Ge, which in the perfect crystal has 4 neighbours at a mean 1.74 Å, is empty, with 1 O at 1.53 Å, 1 O at 1.83 Å, 1 O at 2.18 Å and 1 F at 2.31 Å from its middle. The host's other largest moves are Ge by 0.63 Å, O by 0.45 Å, O by 0.45 Å and O by 0.41 Å. The largest moments, in μB, are 0.90 on O.", "nearest_atoms_Å": ["F 1.40 -0.40 -0.20", "Y -0.52 0.69 -0.21", "O -0.70 -1.25 1.66", "Ge 2.23 -0.94 -1.72", "O -1.71 -0.75 -1.05", "O -1.49 1.63 1.25", "O -1.48 2.16 -1.88", "O 3.78 -1.07 -1.01", "O 0.61 3.19 -0.69"]}, "Bader_charges_and_volumes_in_HSE06": "F -0.78 e and 14.5 Å³; Y +2.31 e and 14.3 Å³; the perfect host's Ge +2.60 e and 7.5 Å³; the perfect host's O -1.30 e and 17.3 Å³", "elastic_dipole_eV": {"HSE06": [6.2, 0.7, 2.1, 3.8, -1.2, -2.7], "DD-r²SCAN": [5.4, 1.0, 1.5, 3.7, -0.7, -2.7], "r²SCAN": [5.4, -0.1, 0.0, 4.7, -1.4, -2.2]}, "relaxation_volume_Å3": {"HSE06": 13.9, "DD-r²SCAN": 12.0, "r²SCAN": 8.8}, "relaxation_volume_with_the_Fermi_level_at_the_conduction_band_Å3": {"HSE06": 22.8, "DD-r²SCAN": 20.2, "r²SCAN": 15.5}, "slopes_of_the_formation_energy": {"meV_per_%_of_biaxial_strain": {"(0 0 1)": {"HSE06": -60, "DD-r²SCAN": -58, "r²SCAN": -53}}, "meV_per_%_of_strain_under_uniaxial_stress": {"[1 0 0]": {"HSE06": -61, "DD-r²SCAN": -53, "r²SCAN": -55}, "[1 1 0]": {"HSE06": 27, "DD-r²SCAN": 25, "r²SCAN": 25}, "[0 1 0]": {"HSE06": -34, "DD-r²SCAN": -35, "r²SCAN": -24}}}}, {"charge": 0, "net_spin_μB": 0, "structure_in_HSE06": {"point_group_within_0.1_Å": "1", "in_words": "One F has 1 Ge at 1.80 Å and 1 Y at 2.21 Å, and lies 0.59 Å from a site of O, which in the perfect crystal has 2 neighbours at a mean 1.74 Å. One Y has 3 O at 2.05 to 2.06 Å and 1 F at 2.21 Å, and lies 0.18 Å from a site of Ge, which in the perfect crystal has 4 neighbours at a mean 1.74 Å. The host's other largest moves are Ge by 0.55 Å, O by 0.41 Å, O by 0.34 Å and O by 0.32 Å.", "nearest_atoms_Å": ["F 1.03 0.09 -0.42", "Y -0.99 -0.09 0.45", "Ge 1.87 -0.73 -1.78", "O -1.78 1.69 1.11", "O -2.05 -0.89 -1.12", "O -1.19 -1.40 2.02", "O 3.38 -0.95 -1.02", "O 1.55 0.40 -3.04"]}, "Bader_charges_and_volumes_in_HSE06": "F -0.78 e and 15.7 Å³; Y +2.29 e and 14.8 Å³", "elastic_dipole_eV": {"HSE06": [7.5, 3.2, 6.0, 0.3, -0.5, -2.4], "DD-r²SCAN": [6.9, 2.3, 5.6, 0.1, -0.7, -2.1], "r²SCAN": [6.2, 1.9, 5.2, -0.2, -0.9, -1.6]}, "relaxation_volume_Å3": {"HSE06": 23.7, "DD-r²SCAN": 20.0, "r²SCAN": 17.0}, "slopes_of_the_formation_energy": {"meV_per_%_of_biaxial_strain": {"(0 0 1)": {"HSE06": -80, "DD-r²SCAN": -70, "r²SCAN": -58}}, "meV_per_%_of_strain_under_uniaxial_stress": {"[1 0 0]": {"HSE06": -57, "DD-r²SCAN": -54, "r²SCAN": -48}, "[1 1 0]": {"HSE06": 10, "DD-r²SCAN": 14, "r²SCAN": 12}, "[0 1 0]": {"HSE06": -42, "DD-r²SCAN": -35, "r²SCAN": -23}}}}, {"charge": -2, "net_spin_μB": 0, "structure_in_HSE06": {"point_group_within_0.1_Å": "1", "in_words": "One Y has 3 O at 2.09 to 2.11 Å, 1 F at 2.22 Å and 1 Ge at 2.94 Å, and lies 0.47 Å from a site of Ge, which in the perfect crystal has 4 neighbours at a mean 1.74 Å. One F lies between the sites, with 1 Ge at 1.98 Å and 1 Y at 2.22 Å. A site of O, which in the perfect crystal has 2 neighbours at a mean 1.74 Å, is empty, with 1 Y at 1.38 Å and 1 Ge at 1.75 Å from its middle. The host's other largest moves are O by 0.54 Å, O by 0.46 Å, O by 0.34 Å and O by 0.31 Å.", "nearest_atoms_Å": ["F -1.13 0.31 0.29", "Y 0.85 -0.69 0.15", "Ge 0.48 1.52 -1.75", "Ge -2.10 1.07 1.84", "O 2.21 -0.36 1.70", "O -0.06 -2.49 0.74", "O 2.20 -1.34 -1.33", "O -3.10 -0.37 1.64", "O 1.94 2.18 -2.64", "O -0.34 -5.07 1.62"]}, "Bader_charges_and_volumes_in_HSE06": "Y +2.25 e and 14.0 Å³; F -0.83 e and 13.5 Å³", "elastic_dipole_eV": {"HSE06": [3.9, 9.6, 4.5, -3.4, -0.8, 1.6], "DD-r²SCAN": [3.8, 9.4, 3.4, -3.9, -0.8, 1.3], "r²SCAN": [3.8, 8.5, 2.9, -3.9, -0.3, 1.1]}, "relaxation_volume_Å3": {"HSE06": 27.3, "DD-r²SCAN": 25.0, "r²SCAN": 22.4}, "relaxation_volume_with_the_Fermi_level_at_the_conduction_band_Å3": {"HSE06": 9.3, "DD-r²SCAN": 8.6, "r²SCAN": 9.1}, "slopes_of_the_formation_energy": {"meV_per_%_of_biaxial_strain": {"(0 0 1)": {"HSE06": -115, "DD-r²SCAN": -118, "r²SCAN": -110}}, "meV_per_%_of_strain_under_uniaxial_stress": {"[1 0 0]": {"HSE06": -4, "DD-r²SCAN": -2, "r²SCAN": -6}, "[1 1 0]": {"HSE06": -79, "DD-r²SCAN": -76, "r²SCAN": -65}, "[0 1 0]": {"HSE06": -46, "DD-r²SCAN": -49, "r²SCAN": -40}}}}], "levels": [{"transition": "(+1/0)", "above_the_valence_band_eV": {"HSE06": 1.19, "DD-r²SCAN": 2.65, "r²SCAN": 0.45}, "growth_of_its_distance_from_the_valence_band_meV_per_GPa": {"HSE06": 61, "DD-r²SCAN": 50, "r²SCAN": 52}, "growth_of_its_distance_from_the_conduction_band_meV_per_GPa": {"HSE06": -5, "DD-r²SCAN": 1, "r²SCAN": -10}}, {"transition": "(0/-2)", "above_the_valence_band_eV": {"HSE06": 5.12, "DD-r²SCAN": 6.46, "r²SCAN": 4.14}, "growth_of_its_distance_from_the_valence_band_meV_per_GPa": {"HSE06": 11, "DD-r²SCAN": 16, "r²SCAN": 17}, "growth_of_its_distance_from_the_conduction_band_meV_per_GPa": {"HSE06": 45, "DD-r²SCAN": 36, "r²SCAN": 25}}], "agreement_of_the_methods": "Each of the defect's volumes and slopes has 3 methods. Of the 20 that aren't close to zero, they differ on the sign of 1 (the shift of (+1/0) from the conduction band), and their range is a median 23% of the largest size. They agree on the order of the charges' volumes.", "series_in_HSE06": {"hydrostatic_pressure": {"volume_change_%": [-1.5, 0.0, 1.5], "pressure_GPa": [0.57, 0.0, -0.55], "band_gap_eV": [5.543, 5.513, 5.48], "charge_+1": {"change_in_formation_energy_meV": [47, 0, -50], "the_same_at_the_conduction_band_meV": [77, 0, -84], "mean_distance_from_F_to_its_1_nearest_Ge_Å": [1.809, 1.808, 1.807], "mean_distance_from_Y_to_its_2_nearest_O_Å": [2.022, 2.021, 2.02]}, "charge_0": {"change_in_formation_energy_meV": [80, 0, -85], "mean_distance_from_F_to_its_1_nearest_Ge_Å": [1.799, 1.798, 1.798], "mean_distance_from_Y_to_its_3_nearest_O_Å": [2.06, 2.059, 2.059]}, "charge_-2": {"change_in_formation_energy_meV": [98, 0, -101], "mean_distance_from_Y_to_its_3_nearest_O_Å": [2.101, 2.101, 2.101], "mean_distance_from_F_to_its_1_nearest_Ge_Å": [1.979, 1.981, 1.985]}, "(+1/0)_above_the_valence_band_eV": [1.219, 1.186, 1.151], "(0/-2)_above_the_valence_band_eV": [5.124, 5.116, 5.108]}, "biaxial_strain_on_(0 0 1)": {"strain_%": [-2.0, -1.0, 0.0, 1.0, 2.0], "stress_GPa": [-1.51, -0.73, 0.0, 0.7, 1.36], "volume_change_per_unit_strain": 1.55, "band_gap_eV": [5.557, 5.546, 5.513, 5.474, 5.432], "rise_of_the_valence_top_beyond_its_mean_slope_meV": [26, 3, 0, 0, 0], "charge_+1": {"change_in_formation_energy_meV": [140, 62, 0, -61, -124], "the_same_at_the_conduction_band_meV": [184, 94, 0, -100, -205], "mean_distance_from_F_to_its_1_nearest_Ge_Å": [1.813, 1.81, 1.808, 1.807, 1.805], "mean_distance_from_Y_to_its_2_nearest_O_Å": [2.024, 2.022, 2.021, 2.019, 2.018]}, "charge_0": {"change_in_formation_energy_meV": [140, 76, 0, -86, -180], "mean_distance_from_F_to_its_1_nearest_Ge_Å": [1.798, 1.798, 1.798, 1.798, 1.797], "mean_distance_from_Y_to_its_3_nearest_O_Å": [2.062, 2.061, 2.059, 2.059, 2.058]}, "charge_-2": {"change_in_formation_energy_meV": [178, 113, 0, -123, -249], "mean_distance_from_Y_to_its_3_nearest_O_Å": [2.102, 2.101, 2.101, 2.1, 2.1], "mean_distance_from_F_to_its_1_nearest_Ge_Å": [1.978, 1.981, 1.981, 1.983, 1.984]}, "(+1/0)_above_the_valence_band_eV": [1.186, 1.2, 1.186, 1.161, 1.13], "(0/-2)_above_the_valence_band_eV": [5.134, 5.134, 5.116, 5.097, 5.081]}, "uniaxial_stress_along_[1 0 0]_unless_another_is_named": {"strain_%": [-1.0, 0.0, 1.0], "stress_GPa": [-0.52, 0.0, 0.54], "volume_change_per_unit_strain": 0.58, "band_gap_eV": [5.525, 5.513, 5.498], "charge_+1": {"direction": ["[1 1 0]", null, "[1 0 0]"], "change_in_formation_energy_meV": [-26, 0, -62], "the_same_at_the_conduction_band_meV": [-14, 0, -77], "mean_distance_from_F_to_its_1_nearest_Ge_Å": [1.807, 1.808, 1.809], "mean_distance_from_Y_to_its_2_nearest_O_Å": [2.022, 2.021, 2.02]}, "charge_0": {"direction": ["[1 1 0]", null, "[1 0 0]"], "change_in_formation_energy_meV": [-10, 0, -61], "mean_distance_from_F_to_its_1_nearest_Ge_Å": [1.797, 1.798, 1.798], "mean_distance_from_Y_to_its_3_nearest_O_Å": [2.06, 2.059, 2.059]}, "charge_-2": {"direction": ["[1 0 0]", null, "[1 1 0]"], "change_in_formation_energy_meV": [8, 0, -84], "mean_distance_from_Y_to_its_3_nearest_O_Å": [2.101, 2.101, 2.1], "mean_distance_from_F_to_its_1_nearest_Ge_Å": [1.978, 1.981, 1.977]}, "(+1/0)_above_the_valence_band_eV": [1.203, 1.186, 1.187], "(0/-2)_above_the_valence_band_eV": [5.124, 5.116, 5.104]}}, "run_times": ["HSE06 relaxation and search for lower states of the perfect supercell, in the DFT code (126 atoms): 28 s on one H200.", "HSE06 relaxation and search for lower states, in the DFT code, 3 runs (126 atoms): 28 to 50 s each on one H100.", "HSE06 relaxations and searches for lower states under strain of the perfect supercell, in the DFT code, 4 runs (126 atoms): 38 to 70 s each on one H200.", "HSE06 relaxations and searches for lower states under strain, in the DFT code, 3 runs (126 atoms): 153 to 263 s each on one H100.", "DD-r²SCAN relaxation and search for lower states of the perfect supercell, in the DFT code (126 atoms): 34 s on one H200.", "DD-r²SCAN relaxation and search for lower states, in the DFT code, 3 runs (126 atoms): 41 to 61 s each on one H100.", "r²SCAN relaxation and search for lower states of the perfect supercell, in the DFT code (126 atoms): 163 s on 8 vCPUs (AMD EPYC).", "r²SCAN relaxation and search for lower states, in the DFT code, 3 runs (126 atoms): 205 to 339 s each on 8 vCPUs (AMD EPYC 9755)."]}